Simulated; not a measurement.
{"series": "Wet etching by OH⁻, with 6 further water molecules: SiF₃ bound to another Si through O", "what_changes": "the group that leaves", "about": "These values are gathered from the members' own records, and the series may have further members that aren't given here. A pair of members is compared in the methods that have both. The methods disagree on it if two put it in opposite orders, each by more than any stated margin, and it's otherwise too close to tell if one is within that margin. Signs are counted likewise. A percentage is null where the mean size is within the margin. Agreement between methods doesn't show that they're right.", "quantities": [{"quantity": "the free-energy barrier at 25 °C, in kJ/mol, as the largest rise from the separate reactants, their complex or an intermediate", "methods_and_checks": ["Each cluster is a free molecule, whose name gives the bond that breaks after a dash, or as atoms 1 and 2 of its SMILES, and one step's rate isn't a film's etch rate. The functionals' values are def2-TZVPD single points by PySCF 2.15.1, in SMD water unless another continuum is named, on B3LYP-D4's structures, which a learned potential proposed, and with B3LYP-D4's vibrations. Any CCSD(T) is Psi4 1.11's DLPNO, with MP2's correction to the basis limit and ωB97M-V's solvation. The separate reactants are the cluster alone, and the etchant with its waters, each at 1 mol/L but for water, which is pure. Every method's barrier is along the path whose top is the lowest found by ωB97M-V, though it may start from a minimum beside that path, and every method's highest free energy is on that same path, which needn't be the lowest by the other methods. These calculations missed their check against measurements. ωB97M-V's barriers are 13 kJ/mol (17%) off on average for molecules in water, and order 49 of 53 clearly different pairs rightly, but its differences are about as far off as the measured ones are large. Against films' etch rates it's 27 kJ/mol (30%) off for Si, Ge and their compounds, and 44 (54%) too low for metals' oxides. It orders only 24 of 35 clear pairs of films rightly, and wrongly makes nitride faster than silica in dilute HF, and Ge slower than Si in H₂O₂.", "Water's own path also runs in such a bath, so a barrier above water's doesn't mean that this etchant slows the step."], "members": [{"member": "SiF₃–OSiH₃", "note": "Associative.", "ωB97M-V": 52.5, "PBE0-D3(BJ)": 52.0, "r²SCAN-D4": 42.6, "LC-ωPBE-D3(BJ)": 47.2, "ωB97M-V in C-PCM": 55.2}, {"member": "SiF₃–OSi(OH)₃", "note": "Associative.", "ωB97M-V": 57.0, "PBE0-D3(BJ)": 58.6, "r²SCAN-D4": 49.2, "LC-ωPBE-D3(BJ)": 52.1, "ωB97M-V in C-PCM": 63.9}], "agreement": {"margin": 4.0, "all methods": {"on_each_member's_sign": {"agree": 2, "disagree": 0}, "on_each_pair's_order": {"agree": 1, "disagree": 0}}, "PBE0-D3(BJ) against ωB97M-V": {"on_each_member's_sign": {"agree": 2, "disagree": 0}, "on_each_pair's_order": {"agree": 1, "disagree": 0}, "mean_difference": 0.55, "mean_absolute_difference_as_percent_of_the_mean_size": 1.9, "mean_absolute_difference_in_changes_between_members_as_percent_of_their_mean_size": 46.7}, "r²SCAN-D4 against ωB97M-V": {"on_each_member's_sign": {"agree": 2, "disagree": 0}, "on_each_pair's_order": {"agree": 1, "disagree": 0}, "mean_difference": -8.85, "mean_absolute_difference_as_percent_of_the_mean_size": 16.2, "mean_absolute_difference_in_changes_between_members_as_percent_of_their_mean_size": 46.7}, "LC-ωPBE-D3(BJ) against ωB97M-V": {"on_each_member's_sign": {"agree": 2, "disagree": 0}, "on_each_pair's_order": {"agree": 1, "disagree": 0}, "mean_difference": -5.1, "mean_absolute_difference_as_percent_of_the_mean_size": 9.3, "mean_absolute_difference_in_changes_between_members_as_percent_of_their_mean_size": 8.9}, "ωB97M-V in C-PCM against ωB97M-V": {"on_each_member's_sign": {"agree": 2, "disagree": 0}, "on_each_pair's_order": {"agree": 1, "disagree": 0}, "mean_difference": 4.8, "mean_absolute_difference_as_percent_of_the_mean_size": 8.8, "mean_absolute_difference_in_changes_between_members_as_percent_of_their_mean_size": 93.3}}}, {"quantity": "the path's highest free energy above the separate reactants at 25 °C, in kJ/mol", "methods_and_checks": ["Each cluster is a free molecule, whose name gives the bond that breaks after a dash, or as atoms 1 and 2 of its SMILES, and one step's rate isn't a film's etch rate. The functionals' values are def2-TZVPD single points by PySCF 2.15.1, in SMD water unless another continuum is named, on B3LYP-D4's structures, which a learned potential proposed, and with B3LYP-D4's vibrations. Any CCSD(T) is Psi4 1.11's DLPNO, with MP2's correction to the basis limit and ωB97M-V's solvation. The separate reactants are the cluster alone, and the etchant with its waters, each at 1 mol/L but for water, which is pure. Every method's barrier is along the path whose top is the lowest found by ωB97M-V, though it may start from a minimum beside that path, and every method's highest free energy is on that same path, which needn't be the lowest by the other methods. These calculations missed their check against measurements. ωB97M-V's barriers are 13 kJ/mol (17%) off on average for molecules in water, and order 49 of 53 clearly different pairs rightly, but its differences are about as far off as the measured ones are large. Against films' etch rates it's 27 kJ/mol (30%) off for Si, Ge and their compounds, and 44 (54%) too low for metals' oxides. It orders only 24 of 35 clear pairs of films rightly, and wrongly makes nitride faster than silica in dilute HF, and Ge slower than Si in H₂O₂.", "Water's own path also runs in such a bath, so a barrier above water's doesn't mean that this etchant slows the step."], "members": [{"member": "SiF₃–OSiH₃", "ωB97M-V": 36.1, "PBE0-D3(BJ)": 37.9, "r²SCAN-D4": 30.9, "LC-ωPBE-D3(BJ)": 42.8, "ωB97M-V in C-PCM": 34.3}, {"member": "SiF₃–OSi(OH)₃", "ωB97M-V": -21.1, "PBE0-D3(BJ)": -21.3, "r²SCAN-D4": -25.3, "LC-ωPBE-D3(BJ)": -15.7, "ωB97M-V in C-PCM": -22.7}], "agreement": {"margin": 4.0, "all methods": {"on_each_member's_sign": {"agree": 2, "disagree": 0}, "on_each_pair's_order": {"agree": 1, "disagree": 0}}, "PBE0-D3(BJ) against ωB97M-V": {"on_each_member's_sign": {"agree": 2, "disagree": 0}, "on_each_pair's_order": {"agree": 1, "disagree": 0}, "mean_difference": 0.8, "mean_absolute_difference_as_percent_of_the_mean_size": 3.5, "mean_absolute_difference_in_changes_between_members_as_percent_of_their_mean_size": 3.5}, "r²SCAN-D4 against ωB97M-V": {"on_each_member's_sign": {"agree": 2, "disagree": 0}, "on_each_pair's_order": {"agree": 1, "disagree": 0}, "mean_difference": -4.7, "mean_absolute_difference_as_percent_of_the_mean_size": 16.4, "mean_absolute_difference_in_changes_between_members_as_percent_of_their_mean_size": 1.7}, "LC-ωPBE-D3(BJ) against ωB97M-V": {"on_each_member's_sign": {"agree": 2, "disagree": 0}, "on_each_pair's_order": {"agree": 1, "disagree": 0}, "mean_difference": 6.05, "mean_absolute_difference_as_percent_of_the_mean_size": 21.2, "mean_absolute_difference_in_changes_between_members_as_percent_of_their_mean_size": 2.3}, "ωB97M-V in C-PCM against ωB97M-V": {"on_each_member's_sign": {"agree": 2, "disagree": 0}, "on_each_pair's_order": {"agree": 1, "disagree": 0}, "mean_difference": -1.7, "mean_absolute_difference_as_percent_of_the_mean_size": 5.9, "mean_absolute_difference_in_changes_between_members_as_percent_of_their_mean_size": 0.3}}}]}